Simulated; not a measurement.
{"formula": "Fr2Pd3US6", "space_group": "Fmmm", "property": "Bader charges", "method": {"name": "r²SCAN+rVV10, with Bader's analysis of the density", "program": "our DFT code", "known_error": "In our tests on over 100 crystals, our DFT code's and VASP's mean charges of an element differed by 0.01 e in the median, and by about 0.3 e at most, in perchlorates, where our DFT code's match a calculation with all the electrons."}, "notes": ["A Bader charge is not an oxidation state: in a salt it's usually smaller, and in an alloy it also counts how the atoms share the space.", "Our own script averages the atoms' charges, and gives any maximum of the density on a bond between two like atoms of a non-metal or metalloid to those atoms.", "The values leave out spin–orbit coupling.", "The remaining notes are on the crystal's structure and ground state.", "Nearly all the compounds of Fr from which the hull is built are copies of like elements' compounds, so a missing competing phase is likelier than usual.", "A partly filled 5f shell has several states in r²SCAN, and a calculation can end in one that is up to 0.1 eV per atom above the lowest, with another gap and another ranking of the magnetic orders.", "The ground state's moments on uranium are the spins alone, without the orbital moments that spin–orbit coupling brings. The real moments on uranium, and their order, may be quite different, or they may vanish.", "r²SCAN puts the filled 5f levels of uranium too high and the empty ones too low, so the real gap may be much wider than r²SCAN's.", "The ground state's band edges weren't searched for again with spin–orbit coupling, so its gap with that may be too wide. The ground state's two gaps alone don't show whether spin–orbit coupling has inverted the bands.", "With spin–orbit coupling a gap in r²SCAN+rVV10 is usually too narrow, unless the bands are inverted, so it needn't be nearer the real one than the gap without.", "r²SCAN+rVV10 can choose the wrong magnetic order, or give one to a crystal that really has none."], "caution": "The crystal's structure or ground state is in some doubt; see the notes after the results.", "structure": {"cell": {"a": 9.777, "b": 15.453, "c": 17.027}, "sites": [["Fr", "8f", 0.25, 0.25, 0.25], ["Fr", "8h", 0, 0.205, 0], ["Pd", "8g", 0.3264, 0, 0], ["Pd", "16n", 0.1623, 0, 0.1573], ["U", "8i", 0, 0, 0.3315], ["S", "16m", 0, 0.1024, 0.2002], ["S", "32p", 0.1904, 0.1041, 0.3999]], "relaxed_in": "r²SCAN+rVV10", "starting_structure": "a guess, made by putting other elements into another crystal's structure, with its cell estimated from like compounds, by learned potentials and a fit to DFT's volumes"}, "values": {"mean_charges_e": {"Fr": 0.85, "Pd": 0.28, "U": 2.07, "S": -0.77}, "mean_basin_volumes_Å3": {"Fr": 41.2, "Pd": 19.6, "U": 19.0, "S": 26.8}}, "ground_state": {"method": "r²SCAN+rVV10", "program": "our DFT code", "energy_above_hull_meV_per_atom": 0, "magnetic_order": "ferromagnetic", "kind_of_order_is_decided_in_this_method": false}, "notes_on_the_results": {"notes": ["The remaining notes are on the crystal's structure and ground state.", "One compound that might be among its lowest competing phases, Fr₂Pd₄U₆S₁₇ (structure by analogy, space group P4/mnc, with 58 atoms in its primitive cell), went uncalculated, so the energy above the hull may be too low.", "The magnetic order is undecided, since the lowest states are too close to rank with confidence.", "The gap depends on the order: in r²SCAN+rVV10 and on the same k-points, another state, with opposed spins and no net moment, has a gap that is 0.05 eV wider."]}, "run_times": {"this_property": ["Our DFT code, r²SCAN+rVV10 single point with Bader charges (24 atoms, 4×4×4 k-mesh, spin-polarised): 3.9 min on 16 vCPUs (Intel Xeon)."]}}